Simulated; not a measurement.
{"subject": "Diffusion of Si's own atoms, at charge 0, along the Σ5 (310)[001] symmetric tilt boundary of Si (diamond)", "series": ["Diffusion of the host's own atoms along grain boundaries of Si (diamond), in which the boundary changes"], "method": "Plane-wave PAW r²SCAN, at a cutoff of 300 eV, with no spin–orbit coupling, zero-point energy, tunnelling or entropy. The periodic cell has 144 sites and one defect, 10.2 Å from its images. Its size is fixed, as are the atoms at its second boundary, 15.6 Å away. The perfect crystal's cell has 216 sites, and meshes that are about as dense. A learned potential proposed the defect's forms and the hops between them, some of several atoms at once, within about 4.5 Å of the boundary. An optimiser of ours then relaxed on r²SCAN's forces the forms that might be lowest, and the forms and saddles of the lowest routes, aiming at 0.03 eV/Å, on 6 k-points and with a Gaussian smearing of 0.01 eV. Those runs had no spin. Each relaxed hop was traced from end to end, in steps that move no atom by more than about 0.7 Å, so a short one may have no points but its ends and its top. No frequencies were calculated. Each energy is a single point on 6 k-points, with a search for lower electronic states, extrapolated from a smearing of 0.01 eV. In the hybrids that search is the program's lighter one. The other methods are such single points on r²SCAN's deciding structures, on 6 k-points, scaled to their own volume of Si: HSE06 (300 eV, lengths × 0.999), DD-PBE0 (300 eV, lengths × 1.0024) and PBEsol (300 eV, lengths × 0.9978). Lengths, charges and moments are r²SCAN's. DD-PBE0 is a dielectric-dependent hybrid, whose share of exact exchange, 0.085, is one over r²SCAN's electronic permittivity of the host. Levels are means over the k-points, counted from the perfect crystal's valence edge. One with little share near the defect is the host's. A route is a chain of hops that carries the defect on without end, at least partly along the named direction, and its migration barrier is its highest point over that defect's lowest form. An activation energy adds the cost of forming that defect, with the host's atoms taken from or given to the perfect crystal.", "known_errors": "In random cases with a gap, a second search, twice as hard and on another potential, changed the easiest direction's value by 0.14 eV on average (10% of the mean value), and by over 0.1 eV in 2 of 12, and the other direction's by 0.05 eV on average (3% of the mean value), and by over 0.1 eV in 1 of 10. In tests, mostly of metals' grain boundaries, a new search in a cell of about twice the area changed the easiest direction's value by 0.15 eV on average (8% of the mean value), and by over 0.1 eV in 7 of 12, and the other direction's by 0.13 eV on average (6% of the mean value), and by over 0.1 eV in 3 of 11. One ordered boundary or interface at 0 K isn't a real one, which is more disordered and has many routes.", "lab_check": "Too few measurements could be compared to pass or fail our migration barriers in semiconductors. The mean error of r²SCAN was 1.39 eV for 5 activation energies of guests in polycrystalline Si, two of them of one guest (51% of their size, with 4 of ours too low). A dopant's measured one includes the cost of forming the defect that carries it, which a migration barrier doesn't. Counted instead from the dopant on its site, as we did only afterwards, As's two values are 30 and 33% too low.", "clean_boundary": {"method": "r²SCAN", "crystal": "diamond", "sigma": 5, "disorientation_deg": 36.87, "energy_J_m2": 0.403, "excess_volume_A": 0.14, "work_of_separation_J_m2": 2.89, "roomiest_hole_radius_A": 2.53, "roomiest_hole_radius_in_the_bulk_A": 2.36, "repeat_in_coincidence_cells": 1, "found_by": "A search of 964 trials on interatomic potentials, ranked by the learned PET-MAD, varied the grains' slide, the boundary's number of atoms and its repeat, at the crystal's composition. r²SCAN relaxed the lowest candidates, and this is the lowest of those that ended soundly, or the simplest that ties with it."}, "gap_of_the_perfect_crystal_eV": {"r²SCAN": 0.77, "HSE06": 1.13, "DD-PBE0": 0.99, "PBEsol": 0.47}, "doubts": ["Some of these results are doubtful; see the notes after them."], "in_the_perfect_crystal": [{"defect": "the Si vacancy", "searched": {"PET-MAD": {"starts": 5, "forms": 2, "paths": 6}, "r²SCAN": {"forms": 2, "paths": 1, "further_tops_looked_at": 1}}, "forms": [{"form": "A", "emptiest_Si_site_before_it_was_emptied": {"neighbours_A": {"Si": [2.36, 2.36, 2.36, 2.36]}, "next_atom_beyond_those_A": 3.85, "Voronoi_volume_A3": 20.2}, "nearest_atom_to_that_site_now_A": 2.09, "levels": {"r²SCAN": {"highest_filled": {"eV": -0.06, "share_near_the_defect": 0.19}, "lowest_empty": {"eV": 0.59, "share_near_the_defect": 0.39}}, "HSE06": {"highest_filled": {"eV": -0.03, "share_near_the_defect": 0.21}, "lowest_empty": {"eV": 0.92, "share_near_the_defect": 0.4}}}, "over_the_lowest_form_eV": {"r²SCAN": 0.0}}, {"form": "B", "emptiest_Si_site_before_it_was_emptied": {"neighbours_A": {"Si": [2.36, 2.36, 2.36, 2.36]}, "next_atom_beyond_those_A": 3.85, "Voronoi_volume_A3": 20.2}, "nearest_atom_to_that_site_now_A": 1.28, "host_atoms_well_off_their_sites": 1, "levels": {"r²SCAN": {"highest_filled": {"eV": 0.04, "share_near_the_defect": 0.17}, "lowest_empty": {"eV": 0.28, "share_near_the_defect": 0.28}, "cell_moment_muB": 2.0}}, "over_the_lowest_form_eV": {"r²SCAN": 0.29}}], "formation_energy_eV": {"r²SCAN": 4.06, "HSE06": 4.25, "DD-PBE0": 3.92, "PBEsol": 3.53}, "main_hops": [{"hop": 1, "between_forms": ["A", "B"], "atoms_that_move_A": [["Si", 1.05]], "Si_at_the_top": {"neighbours_A": {"Si": [2.65, 2.65, 2.66, 2.77, 2.77, 2.79]}, "next_atom_beyond_those_A": 3.99, "Voronoi_volume_A3": 20.3, "Bader_charge_e": 0.09, "moment_muB": 0.07}, "levels": {"r²SCAN": {"highest_filled": {"eV": 0.04, "share_near_the_defect": 0.28}, "lowest_empty": {"eV": 0.28, "share_near_the_defect": 0.44}, "cell_moment_muB": 2.0}, "HSE06": {"highest_filled": {"eV": 0.07, "share_near_the_defect": 0.3}, "lowest_empty": {"eV": 0.54, "share_near_the_defect": 0.48}, "cell_moment_muB": 2.0}}, "top": "Its higher end, as no barrier was found between the two.", "top_over_its_two_ends_eV": {"r²SCAN": [0.29, 0.0]}, "top_over_the_lowest_form_eV": {"r²SCAN": 0.29}}], "lowest_route_in_any_direction": {"hops_in_a_repeat": 4, "repeat_A": 3.85, "highest_hop": 1, "migration_barrier_eV": {"r²SCAN": 0.29, "HSE06": 0.38, "DD-PBE0": 0.33, "PBEsol": 0.17}}}, {"defect": "the Si interstitial", "searched": {"PET-MAD": {"starts": 64, "forms": 2, "paths": 94}, "r²SCAN": {"forms": 2, "paths": 22, "further_tops_looked_at": 22}}, "forms": [{"form": "A", "Si_atom_farthest_off_a_site": {"neighbours_A": {"Si": [2.37, 2.37, 2.37, 2.37, 2.38, 2.38]}, "next_atom_beyond_those_A": 3.45, "Voronoi_volume_A3": 16.1, "from_the_nearest_Si_site_A": 2.25, "Bader_charge_e": -0.2}, "host_atoms_well_off_their_sites": 1, "levels": {"r²SCAN": {"highest_filled": {"eV": 0.15, "share_near_the_defect": 0.43}, "lowest_empty": {"eV": 0.96, "share_near_the_defect": 0.06}}, "HSE06": {"highest_filled": {"eV": 0.28, "share_near_the_defect": 0.45}, "lowest_empty": {"eV": 1.33, "share_near_the_defect": 0.05}}}, "over_the_lowest_form_eV": {"r²SCAN": 0.0}}, {"form": "B", "Si_atom_farthest_off_a_site": {"neighbours_A": {"Si": [2.32, 2.39, 2.48, 2.48, 2.88, 2.89, 2.89]}, "next_atom_beyond_those_A": 3.36, "Voronoi_volume_A3": 18.3, "from_the_nearest_Si_site_A": 1.39, "Bader_charge_e": -0.12}, "host_atoms_well_off_their_sites": 2, "levels": {"r²SCAN": {"highest_filled": {"eV": -0.02, "share_near_the_defect": 0.33}, "lowest_empty": {"eV": 0.75, "share_near_the_defect": 0.32}}, "HSE06": {"highest_filled": {"eV": 0.05, "share_near_the_defect": 0.39}, "lowest_empty": {"eV": 1.13, "share_near_the_defect": 0.31}}}, "over_the_lowest_form_eV": {"r²SCAN": 0.06}}], "formation_energy_eV": {"r²SCAN": 4.13, "HSE06": 4.18, "DD-PBE0": 3.82, "PBEsol": 3.26}, "main_hops": [{"hop": 1, "between_forms": ["A", "A"], "atoms_that_move_A": [["Si", 2.23], ["Si", 2.23]], "Si_at_the_top": {"neighbours_A": {"Si": [2.24, 2.31, 2.47, 2.55, 2.58, 2.82]}, "next_atom_beyond_those_A": 2.99, "Voronoi_volume_A3": 16.8}, "levels": {"r²SCAN": {"highest_filled": {"share_near_the_defect": 0.57}, "lowest_empty": {"eV": 0.82, "share_near_the_defect": 0.36}}, "HSE06": {"highest_filled": {"eV": 0.42, "share_near_the_defect": 0.59}, "lowest_empty": {"eV": 1.19, "share_near_the_defect": 0.34}}}, "top_over_its_two_ends_eV": {"r²SCAN": [0.28, 0.28]}, "top_over_the_lowest_form_eV": {"r²SCAN": 0.28}}], "lowest_route_in_any_direction": {"hops_in_a_repeat": 1, "repeat_A": 3.85, "highest_hop": 1, "migration_barrier_eV": {"r²SCAN": 0.28, "HSE06": 0.32, "DD-PBE0": 0.3}}}], "at_the_boundary": [{"defect": "the Si vacancy", "searched": {"PET-MAD": {"starts": 43, "forms": 13, "paths": 60}, "r²SCAN": {"forms": 7, "paths": 5, "further_tops_looked_at": 19}}, "forms": [{"form": "A", "emptiest_Si_site_before_it_was_emptied": {"height_A": 1.89, "neighbours_A": {"Si": [2.33, 2.34, 2.38, 2.38]}, "next_atom_beyond_those_A": 3.49, "Voronoi_volume_A3": 20.6}, "nearest_atom_to_that_site_now_A": 2.03, "levels": {"r²SCAN": {"highest_filled": {"eV": -0.41, "share_near_the_defect": 0.05}, "lowest_empty": {"eV": 0.92, "share_near_the_defect": 0.29}}, "HSE06": {"highest_filled": {"eV": -0.4, "share_near_the_defect": 0.05}, "lowest_empty": {"eV": 1.31, "share_near_the_defect": 0.28}}}, "over_the_lowest_form_eV": {"r²SCAN": 0.0}}, {"form": "B", "emptiest_Si_site_before_it_was_emptied": {"height_A": 0.99, "neighbours_A": {"Si": [2.33, 2.34, 2.36, 2.39]}, "next_atom_beyond_those_A": 3.49, "Voronoi_volume_A3": 20.0}, "nearest_atom_to_that_site_now_A": 1.93, "levels": {"r²SCAN": {"highest_filled": {"eV": -0.38, "share_near_the_defect": 0.05}, "lowest_empty": {"eV": 0.6, "share_near_the_defect": 0.36}}}, "over_the_lowest_form_eV": {"r²SCAN": 0.96}}, {"form": "C", "emptiest_Si_site_before_it_was_emptied": {"height_A": 2.74, "neighbours_A": {"Si": [2.32, 2.33, 2.33, 2.36]}, "next_atom_beyond_those_A": 3.48, "Voronoi_volume_A3": 19.4}, "nearest_atom_to_that_site_now_A": 1.93, "levels": {"r²SCAN": {"highest_filled": {"eV": -0.35, "share_near_the_defect": 0.14}, "lowest_empty": {"eV": 0.67, "share_near_the_defect": 0.4}}}, "over_the_lowest_form_eV": {"r²SCAN": 0.97}}, {"form": "D", "emptiest_Si_site_before_it_was_emptied": {"height_A": 3.57, "neighbours_A": {"Si": [2.33, 2.34, 2.37, 2.39]}, "next_atom_beyond_those_A": 3.49, "Voronoi_volume_A3": 19.8}, "nearest_atom_to_that_site_now_A": 1.92, "levels": {"r²SCAN": {"highest_filled": {"eV": -0.2, "share_near_the_defect": 0.41}, "lowest_empty": {"eV": 0.48, "share_near_the_defect": 0.44}}}, "over_the_lowest_form_eV": {"r²SCAN": 1.14}}, {"form": "E", "emptiest_Si_site_before_it_was_emptied": {"height_A": 0.38, "neighbours_A": {"Si": [2.36, 2.37, 2.38, 2.44]}, "next_atom_beyond_those_A": 3.49, "Voronoi_volume_A3": 21.2}, "nearest_atom_to_that_site_now_A": 1.71, "host_atoms_well_off_their_sites": 2, "levels": {"r²SCAN": {"highest_filled": {"eV": 0.03, "share_near_the_defect": 0.35}, "lowest_empty": {"eV": 0.6, "share_near_the_defect": 0.08}}}, "over_the_lowest_form_eV": {"r²SCAN": 1.36}}, {"form": "F", "emptiest_Si_site_before_it_was_emptied": {"height_A": 0.38, "neighbours_A": {"Si": [2.36, 2.37, 2.38, 2.44]}, "next_atom_beyond_those_A": 3.49, "Voronoi_volume_A3": 21.2}, "nearest_atom_to_that_site_now_A": 2.03, "levels": {"r²SCAN": {"highest_filled": {"eV": -0.38, "share_near_the_defect": 0.07}, "lowest_empty": {"eV": 0.57, "share_near_the_defect": 0.4}}}, "over_the_lowest_form_eV": {"r²SCAN": 1.39}}], "formation_energy_eV": {"r²SCAN": 2.36, "HSE06": 2.39, "DD-PBE0": 2.24, "PBEsol": 2.11}, "main_hops": [{"hop": 1, "between_forms": ["A", "C"], "atoms_that_move_A": [["Si", 1.73]], "Si_at_the_top": {"height_A": 2.33, "neighbours_A": {"Si": [2.5, 2.58, 2.62, 2.82, 2.82, 2.89]}, "next_atom_beyond_those_A": 3.77, "Voronoi_volume_A3": 20.5}, "levels": {"r²SCAN": {"highest_filled": {"eV": -0.16, "share_near_the_defect": 0.41}, "lowest_empty": {"eV": 0.35, "share_near_the_defect": 0.47}}}, "top_over_its_two_ends_eV": {"r²SCAN": [1.42, 0.44]}, "top_over_the_lowest_form_eV": {"r²SCAN": 1.42}}, {"hop": 2, "between_forms": ["C", "B"], "atoms_that_move_A": [["Si", 1.67]], "Si_at_the_top": {"height_A": 1.8, "neighbours_A": {"Si": [2.57, 2.59, 2.6, 2.71, 2.82, 2.91]}, "next_atom_beyond_those_A": 3.58, "Voronoi_volume_A3": 19.8, "Bader_charge_e": 0.06, "moment_muB": 0.08}, "levels": {"r²SCAN": {"highest_filled": {"eV": -0.1, "share_near_the_defect": 0.43}, "lowest_empty": {"eV": 0.19, "share_near_the_defect": 0.48}, "cell_moment_muB": 2.0}, "HSE06": {"highest_filled": {"eV": -0.02, "share_near_the_defect": 0.45}, "lowest_empty": {"eV": 0.49, "share_near_the_defect": 0.5}, "cell_moment_muB": 2.0}}, "top_over_its_two_ends_eV": {"r²SCAN": [0.52, 0.53]}, "top_over_the_lowest_form_eV": {"r²SCAN": 1.5}}, {"hop": 3, "between_forms": ["A", "B"], "atoms_that_move_A": [["Si", 2.09], ["Si", 1.77]], "Si_at_the_top": {"height_A": 1.6, "neighbours_A": {"Si": [2.34, 2.38, 2.38, 2.47]}, "next_atom_beyond_those_A": 3.36, "Voronoi_volume_A3": 20.9, "moment_muB": -0.01}, "levels": {"r²SCAN": {"highest_filled": {"eV": 0.0, "share_near_the_defect": 0.51}, "lowest_empty": {"eV": 0.14, "share_near_the_defect": 0.53}}, "HSE06": {"highest_filled": {"eV": 0.14, "share_near_the_defect": 0.55}, "lowest_empty": {"eV": 0.48, "share_near_the_defect": 0.54}}}, "top_over_its_two_ends_eV": {"r²SCAN": [1.54, 0.58]}, "top_over_the_lowest_form_eV": {"r²SCAN": 1.54}}, {"hop": 4, "between_forms": ["E", "A"], "atoms_that_move_A": [["Si", 1.55]], "Si_at_the_top": {"height_A": 1.19, "neighbours_A": {"Si": [2.43, 2.49, 2.49, 2.61]}, "next_atom_beyond_those_A": 3.25, "Voronoi_volume_A3": 22.1}, "levels": {"r²SCAN": {"highest_filled": {"eV": 0.22, "share_near_the_defect": 0.45}, "lowest_empty": {"eV": 0.57, "share_near_the_defect": 0.41}}}, "top_over_its_two_ends_eV": {"r²SCAN": [0.22, 1.58]}, "top_over_the_lowest_form_eV": {"r²SCAN": 1.58}}, {"hop": 5, "between_forms": ["B", "E"], "atoms_that_move_A": [["Si", 1.94], ["Si", 0.89]], "Si_at_the_top": {"height_A": 0.81, "neighbours_A": {"Si": [2.43, 2.47, 2.53, 2.7]}, "next_atom_beyond_those_A": 3.38, "Voronoi_volume_A3": 22.2, "moment_muB": 0.07}, "levels": {"r²SCAN": {"highest_filled": {"eV": -0.18, "share_near_the_defect": 0.43}, "lowest_empty": {"eV": 0.47, "share_near_the_defect": 0.52}, "cell_moment_muB": 2.0}, "HSE06": {"highest_filled": {"eV": -0.13, "share_near_the_defect": 0.46}, "lowest_empty": {"eV": 0.77, "share_near_the_defect": 0.53}, "cell_moment_muB": 2.0}}, "top_over_its_two_ends_eV": {"r²SCAN": [0.71, 0.32]}, "top_over_the_lowest_form_eV": {"r²SCAN": 1.67}}], "lowest_route_along_[001]": {"hops_in_a_repeat": 4, "repeat_A": {"[001]": 5.44, "[1-30]": 0.0}, "highest_hop": 5, "migration_barrier_eV": {"r²SCAN": 1.67, "HSE06": 1.82, "DD-PBE0": 1.74, "PBEsol": 1.71}}, "lowest_route_along_[1-30]": {"hops_in_a_repeat": 6, "repeat_A": {"[001]": 0.0, "[1-30]": 8.61}, "highest_hop": 3, "migration_barrier_eV": {"r²SCAN": 1.54, "HSE06": 1.72, "DD-PBE0": 1.57, "PBEsol": 1.41}}}, {"defect": "the Si interstitial", "searched": {"PET-MAD": {"starts": 163, "forms": 32, "paths": 1160}, "r²SCAN": {"forms": 9, "paths": 23, "further_tops_looked_at": 59}}, "forms": [{"form": "A", "Si_atom_farthest_off_a_site": {"height_A": 0.18, "neighbours_A": {"Si": [2.34, 2.37, 2.43, 2.44]}, "next_atom_beyond_those_A": 3.13, "Voronoi_volume_A3": 19.5, "from_the_nearest_Si_site_A": 1.33, "Bader_charge_e": -0.16}, "host_atoms_well_off_their_sites": 2, "levels": {"r²SCAN": {"highest_filled": {"eV": -0.05, "share_near_the_defect": 0.33}, "lowest_empty": {"eV": 0.96, "share_near_the_defect": 0.3}}, "HSE06": {"highest_filled": {"eV": 0.02, "share_near_the_defect": 0.35}, "lowest_empty": {"eV": 1.34, "share_near_the_defect": 0.29}}}, "over_the_lowest_form_eV": {"r²SCAN": 0.0}}, {"form": "B", "Si_atom_farthest_off_a_site": {"height_A": 0.8, "neighbours_A": {"Si": [2.29, 2.42, 2.42, 2.65, 2.75, 2.81, 2.82]}, "next_atom_beyond_those_A": 3.1, "Voronoi_volume_A3": 18.0, "from_the_nearest_Si_site_A": 2.09, "Bader_charge_e": 0.0}, "host_atoms_well_off_their_sites": 1, "levels": {"r²SCAN": {"highest_filled": {"eV": 0.16, "share_near_the_defect": 0.46}, "lowest_empty": {"eV": 1.02, "share_near_the_defect": 0.25}}}, "over_the_lowest_form_eV": {"r²SCAN": 0.06}}, {"form": "C", "Si_atom_farthest_off_a_site": {"height_A": 0.28, "neighbours_A": {"Si": [2.32, 2.44, 2.44, 2.45]}, "next_atom_beyond_those_A": 3.04, "Voronoi_volume_A3": 19.1, "from_the_nearest_Si_site_A": 1.39, "Bader_charge_e": -0.14}, "host_atoms_well_off_their_sites": 2, "levels": {"r²SCAN": {"highest_filled": {"eV": -0.02, "share_near_the_defect": 0.36}, "lowest_empty": {"eV": 0.83, "share_near_the_defect": 0.35}}}, "over_the_lowest_form_eV": {"r²SCAN": 0.09}}, {"form": "D", "Si_atom_farthest_off_a_site": {"height_A": 1.41, "neighbours_A": {"Si": [2.34, 2.35, 2.4, 2.52]}, "next_atom_beyond_those_A": 2.92, "Voronoi_volume_A3": 20.2, "from_the_nearest_Si_site_A": 1.43, "Bader_charge_e": -0.19}, "host_atoms_well_off_their_sites": 2, "levels": {"r²SCAN": {"highest_filled": {"eV": 0.09, "share_near_the_defect": 0.41}, "lowest_empty": {"eV": 0.96, "share_near_the_defect": 0.33}}}, "over_the_lowest_form_eV": {"r²SCAN": 0.12}}, {"form": "E", "Si_atom_farthest_off_a_site": {"height_A": 1.46, "neighbours_A": {"Si": [2.34, 2.43, 2.48, 2.5, 2.7]}, "next_atom_beyond_those_A": 3.1, "Voronoi_volume_A3": 18.9, "from_the_nearest_Si_site_A": 1.63, "Bader_charge_e": -0.14}, "host_atoms_well_off_their_sites": 2, "levels": {"r²SCAN": {"highest_filled": {"eV": 0.1, "share_near_the_defect": 0.43}, "lowest_empty": {"eV": 0.94, "share_near_the_defect": 0.29}}}, "over_the_lowest_form_eV": {"r²SCAN": 0.13}}, {"form": "F", "Si_atom_farthest_off_a_site": {"height_A": 1.42, "neighbours_A": {"Si": [2.46, 2.5, 2.53, 2.53, 2.55, 2.63, 2.87]}, "next_atom_beyond_those_A": 3.24, "Voronoi_volume_A3": 18.0, "from_the_nearest_Si_site_A": 2.3, "Bader_charge_e": -0.05}, "host_atoms_well_off_their_sites": 1, "levels": {"r²SCAN": {"highest_filled": {"eV": 0.34, "share_near_the_defect": 0.46}, "lowest_empty": {"eV": 0.97, "share_near_the_defect": 0.28}}}, "over_the_lowest_form_eV": {"r²SCAN": 0.29}}, {"form": "G", "Si_atom_farthest_off_a_site": {"height_A": 1.45, "neighbours_A": {"Si": [2.49, 2.5, 2.5, 2.58, 2.6, 2.61]}, "next_atom_beyond_those_A": 3.12, "Voronoi_volume_A3": 18.3, "from_the_nearest_Si_site_A": 2.18, "Bader_charge_e": 0.01}, "host_atoms_well_off_their_sites": 1, "levels": {"r²SCAN": {"highest_filled": {"eV": 0.35, "share_near_the_defect": 0.51}, "lowest_empty": {"eV": 0.92, "share_near_the_defect": 0.36}}}, "over_the_lowest_form_eV": {"r²SCAN": 0.32}}, {"form": "H", "Si_atom_farthest_off_a_site": {"height_A": 2.36, "neighbours_A": {"Si": [2.31, 2.34]}, "next_atom_beyond_those_A": 2.65, "Voronoi_volume_A3": 19.2, "from_the_nearest_Si_site_A": 1.9}, "host_atoms_well_off_their_sites": 1, "levels": {"r²SCAN": {"highest_filled": {"eV": 0.09, "share_near_the_defect": 0.49}, "lowest_empty": {"eV": 0.96, "share_near_the_defect": 0.33}}}, "over_the_lowest_form_eV": {"r²SCAN": 0.37}}], "formation_energy_eV": {"r²SCAN": 2.87, "HSE06": 2.87, "DD-PBE0": 2.62, "PBEsol": 2.22}, "main_hops": [{"hop": 1, "between_forms": ["A", "E"], "atoms_that_move_A": [["Si", 1.25], ["Si", 1.19], ["Si", 1.14]], "Si_at_the_top": {"height_A": 1.32, "neighbours_A": {"Si": [2.29, 2.31, 2.34, 2.38]}, "next_atom_beyond_those_A": 3.16, "Voronoi_volume_A3": 19.8}, "levels": {"r²SCAN": {"highest_filled": {"eV": 0.11, "share_near_the_defect": 0.57}, "lowest_empty": {"eV": 0.9, "share_near_the_defect": 0.46}}}, "top_over_its_two_ends_eV": {"r²SCAN": [0.25, 0.12]}, "top_over_the_lowest_form_eV": {"r²SCAN": 0.25}}, {"hop": 2, "between_forms": ["D", "B"], "atoms_that_move_A": [["Si", 1.88], ["Si", 1.0]], "Si_at_the_top": {"height_A": 1.36, "neighbours_A": {"Si": [2.24, 2.25]}, "next_atom_beyond_those_A": 2.66, "Voronoi_volume_A3": 20.9}, "levels": {"r²SCAN": {"highest_filled": {"eV": 0.01, "share_near_the_defect": 0.49}, "lowest_empty": {"eV": 0.82, "share_near_the_defect": 0.5}}}, "top_over_its_two_ends_eV": {"r²SCAN": [0.19, 0.24]}, "top_over_the_lowest_form_eV": {"r²SCAN": 0.3}}, {"hop": 3, "between_forms": ["D", "B"], "atoms_that_move_A": [["Si", 1.57], ["Si", 1.36]], "Si_at_the_top": {"height_A": 0.59, "neighbours_A": {"Si": [2.36, 2.38, 2.65, 2.66, 2.69, 2.74, 2.74]}, "next_atom_beyond_those_A": 3.17, "Voronoi_volume_A3": 18.2, "Bader_charge_e": -0.02}, "levels": {"r²SCAN": {"highest_filled": {"eV": 0.21, "share_near_the_defect": 0.52}, "lowest_empty": {"eV": 0.93, "share_near_the_defect": 0.38}}, "HSE06": {"highest_filled": {"eV": 0.3, "share_near_the_defect": 0.53}, "lowest_empty": {"eV": 1.31, "share_near_the_defect": 0.37}}}, "top_over_its_two_ends_eV": {"r²SCAN": [0.32, 0.37]}, "top_over_the_lowest_form_eV": {"r²SCAN": 0.43}}, {"hop": 4, "between_forms": ["A", "B"], "atoms_that_move_A": [["Si", 2.47], ["Si", 1.18]], "Si_at_the_top": {"height_A": 0.67, "neighbours_A": {"Si": [2.44, 2.45, 2.52, 2.57, 2.76, 2.78, 2.78, 2.93]}, "next_atom_beyond_those_A": 3.21, "Voronoi_volume_A3": 17.6, "Bader_charge_e": -0.0}, "levels": {"r²SCAN": {"highest_filled": {"eV": 0.51, "share_near_the_defect": 0.56}, "lowest_empty": {"eV": 0.97, "share_near_the_defect": 0.36}}, "HSE06": {"highest_filled": {"eV": 0.67, "share_near_the_defect": 0.58}, "lowest_empty": {"eV": 1.34, "share_near_the_defect": 0.35}}}, "top": "A saddle that converged only to 0.09 eV/Å.", "top_over_its_two_ends_eV": {"r²SCAN": [0.47, 0.4]}, "top_over_the_lowest_form_eV": {"r²SCAN": 0.47}}, {"hop": 5, "between_forms": ["D", "E"], "atoms_that_move_A": [["Si", 1.72]], "Si_at_the_top": {"height_A": 0.15, "neighbours_A": {"Si": [2.25, 2.28, 2.29]}, "next_atom_beyond_those_A": 3.03, "Voronoi_volume_A3": 21.7, "moment_muB": -0.25}, "levels": {"r²SCAN": {"highest_filled": {"eV": 0.2, "share_near_the_defect": 0.45}, "lowest_empty": {"eV": 0.68, "share_near_the_defect": 0.47}}, "HSE06": {"highest_filled": {"eV": 0.3, "share_near_the_defect": 0.46}, "lowest_empty": {"eV": 1.01, "share_near_the_defect": 0.48}}}, "top_over_its_two_ends_eV": {"r²SCAN": [0.4, 0.38]}, "top_over_the_lowest_form_eV": {"r²SCAN": 0.51}}], "lowest_route_along_[001]": {"hops_in_a_repeat": 4, "repeat_A": {"[001]": 5.44, "[1-30]": 0.0}, "highest_hop": 5, "migration_barrier_eV": {"r²SCAN": 0.51, "HSE06": 0.63, "DD-PBE0": 0.62, "PBEsol": 0.64}}, "lowest_route_along_[1-30]": {"hops_in_a_repeat": 4, "repeat_A": {"[001]": 0.0, "[1-30]": 8.61}, "highest_hop": 3, "migration_barrier_eV": {"r²SCAN": 0.43, "HSE06": 0.49, "DD-PBE0": 0.42, "PBEsol": 0.34}}}], "result": {"in the perfect crystal": {"carried_in_r²SCAN_by": "the Si vacancy", "activation_energy_eV": {"r²SCAN": 4.35, "HSE06": 4.5, "DD-PBE0": 4.12, "PBEsol": 3.58}}, "along [001]": {"carried_in_r²SCAN_by": "the Si interstitial", "activation_energy_eV": {"r²SCAN": 3.38, "HSE06": 3.5, "DD-PBE0": 3.24, "PBEsol": 2.86}}, "along [1-30]": {"carried_in_r²SCAN_by": "the Si interstitial", "activation_energy_eV": {"r²SCAN": 3.3, "HSE06": 3.36, "DD-PBE0": 3.04, "PBEsol": 2.56}}, "easiest_direction_less_the_perfect_crystal_eV": {"r²SCAN": -1.05, "HSE06": -1.14, "DD-PBE0": -1.08}, "log10_rates": {"about": "The common logarithm of (kT/h) exp(−E/kT), per second, with that activation energy as E. The prefactor is assumed, and entropies and correlation are left out, so it may be off by a few powers of ten.", "at_400_C": {"easiest direction": {"r²SCAN": -11.6, "HSE06": -12.0, "DD-PBE0": -9.6, "PBEsol": -6.0, "spread": 6.0}, "perfect crystal": {"r²SCAN": -19.4, "HSE06": -20.5, "DD-PBE0": -17.7, "PBEsol": -13.7, "spread": 6.8}}, "at_1000_C": {"easiest direction": {"r²SCAN": 0.4, "HSE06": 0.1, "DD-PBE0": 1.4, "PBEsol": 3.3, "spread": 3.2}, "perfect crystal": {"r²SCAN": -3.8, "HSE06": -4.4, "DD-PBE0": -2.9, "PBEsol": -0.7, "spread": 3.7}}}}, "structures": {"of": "the Si interstitial, at the boundary, relaxed in r²SCAN", "cell_A": [[5.4442, 8.6081, 0.0], [-5.4442, 8.6081, 0.0], [0.0, 0.0, 31.271]], "boundary_at_z_A": 15.64, "symbols": "Si Si Si Si Si Si Si Si Si Si Si Si Si Si Si Si Si Si Si Si Si Si Si Si Si Si Si Si Si Si Si Si Si Si Si Si Si Si Si Si Si Si Si Si Si Si Si Si Si Si Si Si Si Si Si Si Si Si Si Si Si Si Si Si Si Si Si Si Si Si Si Si Si Si Si Si Si Si Si Si Si Si Si Si Si Si Si Si Si Si Si Si Si Si Si Si Si Si Si Si Si Si Si Si Si Si Si Si Si Si Si Si Si Si Si Si Si Si Si Si Si Si Si Si Si Si Si Si Si Si Si Si Si Si Si Si Si Si Si Si Si Si Si Si Si", "lowest_form_A": [[4.72, 3.43, 0.38], [2.91, 1.88, 0.91], [3.71, 5.47, 0.99], [5.14, 7.25, 1.69], [1.07, 3.03, 1.89], [4.37, 7.33, 29.38], [0.31, 2.94, 29.58], [1.74, 1.17, 30.28], [2.53, 6.18, 30.36], [0.73, 7.73, 30.89], [4.72, 12.04, 0.38], [2.91, 10.48, 0.91], [3.71, 14.08, 0.99], [5.14, 15.86, 1.69], [1.07, 11.63, 1.89], [4.37, 15.94, 29.38], [0.31, 11.55, 29.58], [1.74, 9.77, 30.28], [2.53, 14.79, 30.36], [0.73, 16.34, 30.89], [3.82, 0.42, 2.55], [2.34, 4.78, 2.74], [1.02, 6.52, 3.51], [5.18, 2.08, 3.56], [2.43, 8.22, 4.31], [3.78, 3.84, 4.36], [5.11, 5.6, 5.2], [1.09, 1.28, 5.29], [3.76, 7.32, 6.06], [2.43, 3.02, 6.11], [1.04, 4.75, 6.93], [5.14, 0.41, 6.97], [2.4, 6.46, 7.8], [3.79, 2.15, 7.82], [5.14, 3.9, 8.64], [1.04, 8.16, 8.7], [2.42, 1.28, 9.51], [3.76, 5.6, 9.54], [1.04, 3.01, 10.31], [5.11, 7.31, 10.43], [3.76, 0.45, 11.26], [2.37, 4.7, 11.24], [5.16, 2.22, 12.02], [1.01, 6.4, 12.1], [2.31, 8.16, 12.88], [3.74, 3.86, 12.96], [1.07, 1.31, 13.75], [5.0, 5.66, 13.89], [6.11, 6.41, 16.03], [2.94, 2.47, 14.72], [4.77, 0.95, 15.23], [0.74, 5.17, 16.0], [2.48, 6.74, 16.53], [1.76, 3.15, 16.62], [0.32, 1.38, 17.33], [4.32, 5.62, 17.51], [1.63, 8.13, 18.24], [3.09, 3.82, 18.41], [4.47, 2.1, 19.15], [0.31, 6.48, 19.28], [3.05, 0.45, 20.02], [1.68, 4.73, 20.07], [0.31, 2.99, 20.87], [4.39, 7.32, 20.88], [1.69, 1.3, 21.76], [3.05, 5.59, 21.76], [4.42, 3.86, 22.58], [0.32, 8.21, 22.62], [3.05, 2.17, 23.48], [1.67, 6.46, 23.46], [0.31, 4.72, 24.3], [4.4, 0.45, 24.35], [3.02, 7.33, 25.17], [1.69, 3.03, 25.21], [4.36, 5.58, 25.99], [0.33, 1.3, 26.05], [1.66, 8.15, 26.91], [3.02, 3.92, 26.96], [0.26, 6.39, 27.7], [4.42, 2.22, 27.76], [3.1, 0.48, 28.53], [1.62, 4.73, 28.72], [3.82, 9.04, 2.55], [2.34, 13.39, 2.74], [1.02, 15.13, 3.51], [5.18, 10.69, 3.57], [2.43, 16.83, 4.32], [3.78, 12.45, 4.36], [5.12, 14.21, 5.21], [1.08, 9.89, 5.28], [3.76, 15.93, 6.07], [2.42, 11.63, 6.1], [1.04, 13.36, 6.92], [5.14, 9.01, 6.97], [2.39, 15.06, 7.81], [3.78, 10.75, 7.8], [5.11, 12.5, 8.64], [1.04, 16.76, 8.7], [2.43, 9.89, 9.51], [3.74, 14.2, 9.55], [1.08, 11.64, 10.32], [5.1, 15.92, 10.41], [3.77, 9.07, 11.27], [2.41, 13.31, 11.31], [5.17, 10.83, 12.06], [1.01, 15.0, 12.15], [2.33, 16.76, 12.93], [3.82, 12.51, 13.06], [1.08, 9.96, 13.71], [5.14, 14.28, 13.93], [3.8, 16.12, 14.63], [2.92, 11.07, 14.71], [4.71, 9.51, 15.25], [-0.14, 12.8, 15.82], [2.82, 15.56, 16.67], [1.75, 11.69, 16.63], [0.36, 9.9, 17.35], [4.47, 14.18, 17.58], [1.7, 16.89, 18.25], [3.09, 12.48, 18.36], [4.42, 10.72, 19.13], [0.34, 15.14, 19.16], [3.04, 9.0, 19.95], [1.69, 13.38, 20.02], [0.35, 11.62, 20.86], [4.37, 15.94, 20.95], [1.7, 9.9, 21.71], [3.03, 14.2, 21.77], [4.4, 12.47, 22.58], [0.31, 16.79, 22.6], [3.04, 10.76, 23.46], [1.65, 15.06, 23.46], [0.31, 13.32, 24.31], [4.4, 9.05, 24.33], [3.02, 15.94, 25.16], [1.69, 11.62, 25.21], [4.36, 14.2, 25.98], [0.33, 9.91, 26.07], [1.66, 16.76, 26.91], [3.02, 12.52, 26.96], [0.26, 15.0, 27.7], [4.43, 10.82, 27.76], [3.1, 9.08, 28.53], [1.62, 13.34, 28.72], [3.67, 7.49, 14.66]], "top_of_the_easiest_route_A": [[4.72, 3.43, 0.38], [2.91, 1.88, 0.91], [3.71, 5.47, 0.99], [5.14, 7.25, 1.69], [1.07, 3.03, 1.89], [4.37, 7.33, 29.38], [0.31, 2.94, 29.58], [1.74, 1.17, 30.28], [2.53, 6.18, 30.36], [0.73, 7.73, 30.89], [4.72, 12.04, 0.38], [2.91, 10.48, 0.91], [3.71, 14.08, 0.99], [5.14, 15.86, 1.69], [1.07, 11.63, 1.89], [4.37, 15.94, 29.38], [0.31, 11.55, 29.58], [1.74, 9.77, 30.28], [2.53, 14.79, 30.36], [0.73, 16.34, 30.89], [3.83, 0.43, 2.55], [2.34, 4.78, 2.74], [1.02, 6.52, 3.51], [5.18, 2.09, 3.57], [2.42, 8.22, 4.31], [3.78, 3.85, 4.36], [5.12, 5.61, 5.2], [1.09, 1.29, 5.28], [3.75, 7.33, 6.06], [2.43, 3.03, 6.1], [1.05, 4.76, 6.92], [5.14, 0.42, 6.96], [2.4, 6.47, 7.8], [3.79, 2.16, 7.8], [5.14, 3.91, 8.64], [1.04, 8.17, 8.69], [2.39, 1.29, 9.48], [3.75, 5.6, 9.55], [1.07, 3.04, 10.34], [5.11, 7.32, 10.4], [3.73, 0.46, 11.2], [2.41, 4.73, 11.31], [5.09, 2.24, 11.97], [1.01, 6.44, 12.12], [2.32, 8.21, 12.89], [3.8, 3.9, 13.05], [1.08, 1.32, 13.71], [5.13, 5.68, 13.93], [3.69, 7.47, 14.64], [2.91, 2.46, 14.71], [4.7, 0.91, 15.24], [0.71, 5.17, 16.02], [2.5, 6.73, 16.55], [1.8, 3.17, 16.63], [0.5, 1.34, 17.42], [4.39, 5.65, 17.56], [1.61, 8.16, 18.26], [3.14, 3.87, 18.39], [4.43, 2.09, 19.17], [0.25, 6.48, 19.25], [3.07, 0.38, 20.04], [1.67, 4.74, 20.03], [0.32, 2.98, 20.85], [4.38, 7.31, 20.96], [1.68, 1.27, 21.74], [3.02, 5.57, 21.76], [4.4, 3.84, 22.58], [0.33, 8.19, 22.64], [3.04, 2.14, 23.47], [1.66, 6.44, 23.48], [0.3, 4.7, 24.31], [4.4, 0.44, 24.35], [3.02, 7.32, 25.18], [1.69, 3.01, 25.21], [4.36, 5.58, 26.0], [0.33, 1.29, 26.07], [1.66, 8.14, 26.91], [3.02, 3.91, 26.96], [0.26, 6.38, 27.71], [4.42, 2.21, 27.76], [3.1, 0.47, 28.53], [1.62, 4.73, 28.72], [3.82, 9.04, 2.55], [2.34, 13.39, 2.74], [1.02, 15.14, 3.51], [5.18, 10.7, 3.56], [2.43, 16.84, 4.31], [3.78, 12.46, 4.36], [5.12, 14.22, 5.21], [1.09, 9.9, 5.28], [3.76, 15.94, 6.06], [2.43, 11.64, 6.1], [1.04, 13.37, 6.92], [5.13, 9.02, 6.95], [2.4, 15.08, 7.8], [3.79, 10.77, 7.8], [5.14, 12.52, 8.65], [1.02, 16.78, 8.67], [2.42, 9.91, 9.51], [3.75, 14.22, 9.54], [1.07, 11.65, 10.32], [5.11, 15.94, 10.4], [3.77, 9.08, 11.24], [2.41, 13.33, 11.29], [5.16, 10.84, 12.05], [1.01, 15.03, 12.11], [2.35, 16.76, 12.88], [3.83, 12.53, 13.04], [0.95, 9.94, 13.66], [5.13, 14.3, 13.94], [3.7, 16.08, 14.64], [2.67, 11.17, 14.6], [4.96, 9.4, 15.38], [0.71, 13.9, 16.03], [2.56, 15.37, 16.56], [1.64, 11.81, 16.63], [0.3, 9.95, 17.32], [4.38, 14.18, 17.54], [1.73, 16.77, 18.29], [3.1, 12.4, 18.35], [4.45, 10.66, 19.12], [0.3, 15.14, 19.24], [3.04, 8.98, 19.98], [1.69, 13.35, 20.01], [0.34, 11.6, 20.86], [4.38, 15.91, 20.98], [1.7, 9.88, 21.73], [3.02, 14.18, 21.77], [4.41, 12.45, 22.58], [0.31, 16.79, 22.64], [3.05, 10.75, 23.47], [1.65, 15.04, 23.47], [0.3, 13.3, 24.31], [4.4, 9.05, 24.36], [3.02, 15.92, 25.17], [1.68, 11.62, 25.21], [4.36, 14.18, 25.99], [0.32, 9.9, 26.07], [1.66, 16.75, 26.91], [3.02, 12.52, 26.96], [0.26, 14.99, 27.71], [4.42, 10.82, 27.76], [3.1, 9.08, 28.53], [1.62, 13.34, 28.72], [2.75, 9.44, 16.22]]}, "notes_on_the_results": {"doubts": ["For the Si vacancy, at the boundary: the final single point at its highest point along [001] is magnetic, which lowers it by 0.33 eV in r²SCAN and 0.11 eV in PBEsol, and it wasn't relaxed in that state.", "For the Si vacancy, at the boundary: the final single points moved its barrier along [001] by -0.33 eV, or 16%, so another route might be lower at their settings.", "For the Si vacancy, in the perfect crystal: the final single point at its highest point in any direction is magnetic, which lowers it by 0.08 eV in r²SCAN, and it wasn't relaxed in that state."]}, "run_times": ["search for forms and paths on the learned potential PET-MAD, 3 runs (143 to 217 atoms): 4 to 4,663 s each on 16 vCPUs (AMD EPYC).", "r²SCAN relaxations of forms, paths and saddles in the DFT code, 89 runs (143 to 217 atoms): 52 to 12,472 s each on 8 vCPUs (AMD EPYC, AMD EPYC 9755, Intel Xeon, Intel Xeon 6975P-C).", "search for forms and paths on the learned potential PET-MAD, 59 runs (143 to 217 atoms): 2 to 3,067 s each on 8 vCPUs (AMD EPYC, Intel Xeon).", "r²SCAN single point, with a search for lower electronic states, in the DFT code, 31 runs (143 to 217 atoms): 189 to 2,278 s each on 8 vCPUs (AMD EPYC, AMD EPYC 9755, Intel Xeon).", "HSE06 stresses of the perfect crystal, for its lattice, in the DFT code (2 atoms): 7 s on 16 vCPUs (AMD EPYC).", "HSE06 single point, with a search for lower electronic states, in the DFT code, 8 runs (143 to 215 atoms): 18 to 56 s each on one H200.", "HSE06 single point, with a search for lower electronic states, in the DFT code, 7 runs (143 to 217 atoms): 21 to 63 s each on one H100.", "r²SCAN electronic permittivity of the perfect crystal (2 atoms): 3 s on 16 vCPUs (AMD EPYC).", "DD-PBE0 stresses of the perfect crystal, for its lattice, in the DFT code (2 atoms): 12 s on 16 vCPUs (AMD EPYC).", "DD-PBE0 single point, with a search for lower electronic states, in the DFT code, 11 runs (143 to 216 atoms): 18 to 92 s each on one H200.", "DD-PBE0 single point, with a search for lower electronic states, in the DFT code, 4 runs (143 to 217 atoms): 25 to 27 s each on one H100.", "PBEsol stresses of the perfect crystal, for its lattice, in the DFT code (2 atoms): 3 s on 16 vCPUs (AMD EPYC).", "PBEsol single point, with a search for lower electronic states, in the DFT code, 15 runs (143 to 217 atoms): 134 to 642 s each on 8 vCPUs (AMD EPYC, AMD EPYC 9755, Intel Xeon).", "r²SCAN band edges of the perfect crystal (2 atoms): 3 s on 16 vCPUs (AMD EPYC).", "HSE06 band edges of the perfect crystal (2 atoms): 5 s on 16 vCPUs (AMD EPYC).", "DD-PBE0 band edges of the perfect crystal (2 atoms): 5 s on 16 vCPUs (AMD EPYC).", "PBEsol band edges of the perfect crystal (2 atoms): 3 s on 16 vCPUs (AMD EPYC)."]}